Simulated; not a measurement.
{"formula": "AgB12H12", "space_group": "P-1", "property": "magnetic ground state among collinear orders", "method": {"name": "r²SCAN+rVV10", "program": "dft", "known_error": "On insulators without a U in our tests, it told rightly whether a magnet has a net moment or is an antiferromagnet in 124 of 135, missed measured ordered moments by 0.4 μB on average, and gave an order to 9 of 22 that really have none. Its competing phases and elements may have used any of our builds. Put on one zero, their energies agreed within 0.13 meV per atom in nine of ten, but about one magnetic run in fifty ended in another state."}, "notes": ["The moments are spins alone, and a site's is that within a sphere whose radius is about 0.4 of its atom's shortest bond.", "A label such as H2 counts that element's sites, in the structure's order."], "caution": "Some of these results are doubtful; see the notes after them.", "values": {"magnetic_order": "antiferromagnetic", "kind_of_order_is_decided_in_this_method": true, "net_moment_μB_per_formula_unit": 0.0, "site_moments_μB": {"Ag": [0.24, -0.24], "H2": [0.03, -0.03], "H3": [0.03, -0.03], "H1": [0.03, -0.03], "H10": [0.03, -0.03]}, "list_of_orders": [{"order": "the ground state's order (spins opposed in none of the Ag–Ag pairs at 6.34 Å, half at 6.66 Å and half at 6.79 Å)", "energy_meV_per_magnetic_atom": -13.2}, {"order": "spins opposed in none of the Ag–Ag pairs at 6.34 Å, all at 6.66 Å and none at 6.79 Å", "energy_meV_per_magnetic_atom": -13.2}, {"order": "spins opposed in none of the Ag–Ag pairs at 6.34 Å, none at 6.66 Å and all at 6.79 Å", "energy_meV_per_magnetic_atom": -13.1}, {"order": "spins opposed in all of the Ag–Ag pairs at 6.34 Å, all at 6.66 Å and half at 6.79 Å", "energy_meV_per_magnetic_atom": -8.6}, {"order": "parallel spins", "energy_meV_per_magnetic_atom": 0}]}, "structure": {"cell": {"a": 6.331, "b": 6.942, "c": 11.664, "alpha": 84.29, "beta": 78.85, "gamma": 64.34}, "sites": [["Ag", "2i", 0.1258, 0.2222, 0.2516], ["B", "2i", 0.0128, 0.5881, 0.1789], ["B", "2i", 0.0335, 0.0579, 0.7034], ["B", "2i", 0.0832, 0.8098, 0.161], ["B", "2i", 0.1029, 0.6622, 0.296], ["B", "2i", 0.1351, 0.4178, 0.6784], ["B", "2i", 0.1634, 0.1988, 0.6008], ["B", "2i", 0.1667, 0.1805, 0.8951], ["B", "2i", 0.1946, 0.9572, 0.8189], ["B", "2i", 0.302, 0.3248, 0.7937], ["B", "2i", 0.3469, 0.9632, 0.6735], ["B", "2i", 0.4118, 0.1923, 0.6569], ["B", "2i", 0.4244, 0.0455, 0.7904], ["H", "2i", 0.065, 0.0198, 0.3501], ["H", "2i", 0.1153, 0.5832, 0.6212], ["H", "2i", 0.1396, 0.4294, 0.1183], ["H", "2i", 0.1609, 0.2052, 0.4991], ["H", "2i", 0.1695, 0.1733, 0.9967], ["H", "2i", 0.2172, 0.7939, 0.8706], ["H", "2i", 0.252, 0.8109, 0.0963], ["H", "2i", 0.2873, 0.554, 0.3272], ["H", "2i", 0.3882, 0.4263, 0.8265], ["H", "2i", 0.4017, 0.0477, 0.1572], ["H", "2i", 0.4207, 0.8045, 0.4081], ["H", "2i", 0.4711, 0.8035, 0.6208]], "relaxed_in": "r²SCAN+rVV10", "starting_structure": "a guess, made by putting other elements into another crystal's structure, and relaxing or resizing it with learned potentials"}, "ground_state": {"method": "r²SCAN+rVV10", "program": "dft", "energy_above_hull_meV_per_atom": 33}, "notes_on_the_results": {"notes": ["By their coarse meshes of k-points, the list's energies can be several meV off.", "The crystal's relaxation began in space group Cc with 50 atoms in the primitive cell, and didn't keep that symmetry.", "Spins are parallel out to 6.33 Å, and opposed in all of the Ag–Ag pairs at 6.54 Å and in all at 6.76 Å. The spins form alternating (0 1 −1) layers, 5.4 Å apart.", "This is the lowest state found from 16 collinear starts. The list's distances and energies, per Ag, are from rougher runs with fewer k-points, on the structure relaxed from parallel spins. With the two compared states relaxed and with the full k-points, this state lies 17.3 meV per Ag below parallel spins. The list leaves out further states, from −8.6 up. In the list, the state at 0 is a metal.", "In r²SCAN+rVV10, a gap as narrow as this crystal's is often half the real one, or less."]}}